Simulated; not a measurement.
{"formula": "CsHgAsO4", "space_group": "P-1", "property": "effective masses", "method": {"name": "r²SCAN without spin–orbit coupling or phonons, as the bare bands' conductivity masses, averaged over each edge's carriers at 300 K", "program": "The DFT code and BoltzTraP2 26.3.1", "known_error": "We have no test on bands as narrow as its holes', whose masses depend strongly on the functional, and whose real carriers often hop as small polarons, while in our tests the electrons' masses of 12 semiconductors were 8% off HSE06's."}, "notes": ["A carrier's mass is the harmonic mean over directions.", "The distance to the next band is the least at one k-point, among the states within 0.1 eV of the edge.", "Spin–orbit coupling on its heavy atoms can change the masses markedly.", "Coordinates of k are in the reciprocal axes of the conventional cell.", "The remaining notes are on the crystal's structure and ground state.", "The gap in r²SCAN is typically 20 to 30% too narrow, by our tests."], "values": {"electron_mass_mₑ": 0.6, "electron_masses_by_direction_mₑ": {"at 10° from a": 0.45, "at 3° from b": 0.64, "at 8° from the normal to the ab plane": 0.84}, "electron_density_of_states_mass_mₑ": 0.61, "effective_density_of_conduction_states_at_300_K_per_cm3": 1.2e+19, "conduction_bottom_at": "Γ", "distance_to_the_next_conduction_band_eV": 1.76, "hole_mass_mₑ": 4.8, "hole_masses_by_direction_mₑ": {"at 11° from a": 2.4, "at 7° from b": 5.6, "at 2° from the normal to the ab plane": 27}, "hole_density_of_states_mass_mₑ": 4.9, "effective_density_of_valence_states_at_300_K_per_cm3": 2.7e+20, "valence_top_at": "zone-boundary point k = (0, 0.5, 0.5)", "distance_to_the_next_valence_band_eV": 0.21}, "structure": {"cell": {"a": 5.826, "b": 6.299, "c": 7.86, "alpha": 85.96, "beta": 73.93, "gamma": 86.19}, "sites": [["Cs", "2i", 0.1992, 0.25, 0.0689], ["Hg", "2i", 0.2664, 0.2052, 0.5474], ["As", "2i", 0.2754, 0.7075, 0.3288], ["O", "2i", 0.0541, 0.7323, 0.5256], ["O", "2i", 0.1539, 0.765, 0.1611], ["O", "2i", 0.4358, 0.4761, 0.3154], ["O", "2i", 0.4717, 0.906, 0.3271]], "relaxed_in": "r²SCAN", "starting_structure": "a guess, made by putting other elements into another crystal's structure, and relaxing or resizing it with learned potentials"}, "ground_state": {"method": "r²SCAN", "program": "dft", "energy_above_hull_meV_per_atom": 0, "magnetic_order": "none"}, "run_times": {"this_property": ["r²SCAN single point with band energies, 5 runs (14 atoms, 36 k-points): from 11 s (bands at 264 k-points) to 34 s (bands at 320 k-points) on 16 vCPUs (Intel Xeon), summing to 90 s.", "BoltzTraP2, band interpolation and Boltzmann transport (14 atoms, 4 bands, 624 irreducible k-points): 7 s on 4 vCPUs (Intel Xeon).", "Together these used 24 vCPU-minutes."]}}